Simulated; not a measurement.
{"property": "cleavage with guests", "host": "LiNbO3", "host_structure": "LiNbO3-type", "plane": "(0 1 -1 2)", "guest": "H between sites", "coverage": "3.54 per nm², which is 1 in 1 of the plane's own cells", "series": ["The cleavage of LiNbO3-type LiNbO3 on (0 1 -1 2), with guests between sites, 1 in 1 cell", "The cleavage of LiNbO3-type LiNbO3 on (0 1 -1 2), with H between sites"], "definition": "The guests lie in an ordered sheet at the cut. The work of separation is the energy to part the crystal at a cut, per unit area, and so is the sum of the two new faces' energies. The rigid one moves the two sides apart with no atom relaxed, and the traction is its slope with the opening. The relaxed work's change for each guest is the guest's energy on the new face less that in the crystal, which is the segregation energy in Rice and Wang's theory of embrittlement. A negative one weakens the crystal. The number of guests is fixed, as in a fast fracture, and every cell is neutral. The relaxed work takes them from their lowest form in the crystal to their lowest on a face, and the rigid one parts the crystal as it has relaxed around them. The rigid values are those of one cut. The cut one layer further along, or one that leaves the guests on the other half, can be weaker. Other defects of the same atoms in the crystal, such as a guest on a host atom's site, with that atom pushed out, weren't searched, and may be lower. The z axis is the plane's normal, so a slab's upper face is (0 1 -1 2).", "method": "r²SCAN in VASP 6.6.1 (a patched build), on 30 sites that are 11.2 Å thick, in a cell of 5.14 × 5.50 Å, with about 12.5 Å of vacuum once they're apart. The learned potential PET-MAD ranked the plane's cuts, of which r²SCAN's lowest was taken, and searched the clean faces for a reconstruction in this cell. It then relaxed the guest from a grid over the faces and from just under them, and from the crystal's empty spheres and bonds near the cut, in 310 relaxations. r²SCAN relaxed the lowest forms, and every value and structure here is DFT's. In the crystal the plane's lattice and the cell's lean were held, and its height relaxed on the coarser mesh, so the traction at no opening isn't quite zero. Moments were tried with the guest in the crystal and on a face. Proposed forms in which a layer peels off were left out, since in a metastable crystal they begin another phase. So were clean faces on which the search's heat or hard shakes had put an atom on another element's site, or sunk one metal below another, which takes diffusion. The slab's middle, with 10 of its atoms, was held as in the crystal. The rest was relaxed on 8 k-points, and the energy is on 25 k-points, with Gaussian smearing of 0.07 eV and, where its faces differ, a dipole correction. A relaxation had that only if the slab has a gap and its two vacuum levels differ by over 1 eV. The closed cell has the same points in the plane, and its cut was opened by lengthening its third vector, with fewer points along that as it opens. All values are from plane waves to 600 eV and the PAW datasets Li_sv_GW, Nb_sv_GW, O_GW_new and H_GW. Stresses were corrected for the basis's Pulay stress. Moments, parallel on each face, were tried on the atoms that lose bonds, in the rigid cut and in any low slab with a gap under 0.6 eV. A magnetic state is given if it's over 4 meV lower, so where moments are just setting in, a traction can be too high by a few per cent of the peak. PBEsol and r²SCAN+rVV10 repeated the key energies, and the traction at r²SCAN's peak, as single points on its structures, strained to their own lattices, but for r²SCAN+rVV10, which is on r²SCAN's. HSE06 repeated the relaxed work on the unstrained structures and 8 k-points, with r²SCAN's change to the finer mesh added. The other functionals had the starting moments of r²SCAN's magnetic states, and tried no others. But where the guest's odd electron had no moment, HSE06 was also run with the cell's moment held at 1 μB, and the lower state is given. Holding it raised the closed cell by 0.04 eV and lowered the slab by 0.01 eV. Bader's charges are from critic2. Neighbours are listed out to 2.29 Å, or to 1.22 times the nearest one's distance if that is more, and gaps are those on the k-mesh. There is no spin–orbit coupling, zero-point motion or temperature.", "known_errors": "Values of this sort haven't been checked against measurements. In a few tests, a finer k-mesh, a thicker slab or single points in a second code, our DFT code, moved a guest's change in the relaxed work by about 0.01 eV, or under 1% of its cell's work. A harder search of 9 random cases moved none by over 0.01 eV. Those forms are included, but a face, or a guest on a site, may have a lower one too. The changes in the rigid work and the traction depend far more on the guest's form, and on how it lies to the cut: with N in AlN, two equally low forms give the first as 0.0 and −1.0 eV. ", "doubts": ["The cut's two faces differ, and charge or a field can pass between them through so thin a slab. The work may then depend on its thickness.", "Some of these results are doubtful; see the notes after them."], "change_in_the_relaxed_work_eV_per_guest": {"r2SCAN": -0.48, "PBEsol": -0.36, "r2SCAN+rVV10": -0.48, "HSE06": -0.59}, "agreement_on_that_change": "The methods agree on the sign. They span 0.23 eV, or 48% of their mean size.", "change_in_the_relaxed_work_percent": {"r2SCAN": -15.3, "PBEsol": -12.6, "r2SCAN+rVV10": -12.6, "HSE06": -21.5}, "change_in_the_rigid_work_eV_per_guest": {"r2SCAN": -0.09, "PBEsol": -0.04, "r2SCAN+rVV10": -0.11}, "change_in_the_peak_traction_percent": {"r2SCAN": -11.2, "PBEsol": -11.2, "r2SCAN+rVV10": -10.6}, "agreement_on_the_traction's_change": "The methods agree on the sign. They span 0.6 percentage points, or 5% of their mean size.", "relaxed_work_of_separation_J_per_m2": {"with_guests": {"r2SCAN": 1.519, "PBEsol": 1.431, "r2SCAN+rVV10": 1.895, "HSE06": 1.223}, "clean": {"r2SCAN": 1.793, "PBEsol": 1.636, "r2SCAN+rVV10": 2.17, "HSE06": 1.559}}, "peak_traction_GPa": {"with_guests": {"r2SCAN": 16.6, "PBEsol": 16.2, "r2SCAN+rVV10": 17.8}, "clean": {"r2SCAN": 18.6, "PBEsol": 18.2, "r2SCAN+rVV10": 19.9}}, "cut": {"bonds_broken_in_the_cell": "2 Li–O of 2.05 Å, 2 Nb–O of 2.13 Å, 4 Li–O of 2.24 Å", "outermost_atoms": "2 Li on the upper face and 2 O on the lower", "gap_between_its_atomic_planes_ang": 0.98}, "perfect_crystal_r2SCAN": {"space_group": "R3c (161)", "conventional_cell_to_which_the_indices_refer": {"a_ang": 5.136, "c_ang": 13.883, "gamma": 120.0}, "gap_eV": 4.0, "atoms": [{"element": "O", "neighbours_ang": "1 Nb at 1.879, 1 Li at 2.049, 1 Nb at 2.135, 1 Li at 2.238", "bader_charge_e": -1.25}, {"element": "Nb", "neighbours_ang": "3 O at 1.879, 3 O at 2.135", "bader_charge_e": 2.85}, {"element": "Li", "neighbours_ang": "3 O at 2.049, 3 O at 2.238", "bader_charge_e": 0.9}]}, "guest_in_the_crystal_r2SCAN": {"distance_from_the_cut's_middle_ang": 0.88, "neighbours_ang": "1 O at 0.982, 1 O at 1.815, 1 Li at 2.067, 1 Li at 2.138", "bader_charge_e": 0.62, "expansion_along_the_normal_ang": 0.14, "gap_eV": 0.0, "starts_on_the_coarser_mesh": [{"start": "one of the search's", "ended": "as the one given"}, {"start": "one of the search's", "energy_eV": 0.06, "distance_from_the_cut's_middle_ang": 0.43, "neighbours_ang": "1 O at 0.991, 1 O at 1.740, 1 Li at 2.251"}, {"start": "one of the search's", "energy_eV": 0.06, "distance_from_the_cut's_middle_ang": 0.92, "neighbours_ang": "1 O at 0.987, 1 O at 1.763, 1 Li at 2.029"}, {"start": "the largest empty sphere, with a moment", "energy_eV": 1.71, "distance_from_the_cut's_middle_ang": 1.56, "neighbours_ang": "1 Nb at 1.937, 1 Li at 2.037, 3 O at 2.096, 2 O at 2.270, 1 O at 2.284", "moment_muB": 0.3}, {"start": "a shake of the best", "energy_eV": 0.0}], "structure": {"cell_ang": [[5.136, 0.0, 0.0], [0.0, 5.496, 0.0], [-2.568, -1.704, 11.376]], "atoms_ang": ["O -1.514 4.518 0.505", "O -1.020 7.283 0.488", "Nb 2.642 -2.513 1.212", "Nb 0.014 5.752 1.154", "O 1.004 4.021 1.444", "O 1.611 6.778 1.519", "O 3.279 3.029 2.958", "O -0.633 5.794 2.948", "Li 2.547 0.876 3.311", "Li 0.073 9.110 3.286", "O 1.059 2.149 4.347", "O 1.587 4.895 4.283", "Nb 5.117 -4.850 4.874", "Nb 2.567 3.426 4.946", "O 3.524 1.555 5.265", "O 4.243 4.306 5.273", "O 5.837 0.649 6.718", "O 1.963 3.407 6.740", "Li 5.143 -1.551 7.047", "Li 2.629 6.730 7.038", "O 3.594 -0.231 8.115", "O 4.139 2.493 8.072", "Nb 7.706 -7.231 8.721", "Nb 5.199 1.010 8.526", "O 6.066 -0.845 9.024", "O 6.768 1.943 9.107", "O 8.423 -1.650 10.514", "O 4.369 0.905 10.500", "Li 7.616 -3.820 10.922", "Li 5.308 4.163 10.816", "H -1.301 0.080 10.490"]}}, "guest_on_a_face_r2SCAN": {"face": "lower", "height_over_the_host's_outermost_atom_ang": 0.28, "neighbours_ang": "1 O at 0.965", "bader_charge_e": 0.61, "slab_gap_eV": 0.0, "work_function_eV": {"upper_face": 2.43, "lower_face": 2.86}, "starts_on_the_coarser_mesh": [{"start": "one of the search's", "energy_eV": 0.22, "face": "upper", "height_over_the_host's_outermost_atom_ang": 0.13, "neighbours_ang": "1 O at 0.968, 1 O at 2.059"}, {"start": "one of the search's", "energy_eV": 0.28, "face": "upper", "height_over_the_host's_outermost_atom_ang": 0.01, "neighbours_ang": "1 O at 0.977, 1 O at 1.924, 1 Li at 2.290"}, {"start": "one of the search's", "energy_eV": 0.31, "face": "upper", "height_over_the_host's_outermost_atom_ang": 0.51, "neighbours_ang": "1 O at 0.960"}, {"start": "one of the search's", "ended": "as the one given"}, {"start": "a trial of moments", "energy_eV": 0.21, "face": "upper", "height_over_the_host's_outermost_atom_ang": 0.12, "neighbours_ang": "1 O at 0.969, 1 O at 2.056", "moment_muB": 0.0}, {"start": "a trial of moments", "energy_eV": 0.26, "face": "upper", "height_over_the_host's_outermost_atom_ang": 0.01, "neighbours_ang": "1 O at 0.977, 1 O at 1.928, 1 Li at 2.290", "moment_muB": 0.0}, {"start": "a trial of moments", "energy_eV": 0.28, "face": "upper", "height_over_the_host's_outermost_atom_ang": 0.51, "neighbours_ang": "1 O at 0.961", "moment_muB": 0.0}, {"start": "a shake of the best", "energy_eV": 0.0}], "structure": {"cell_ang": [[5.136, 0.0, 0.0], [0.0, 5.496, 0.0], [0.0, 0.0, 22.8]], "atoms_ang": ["O -1.424 4.544 5.876", "O -1.085 7.211 6.126", "Nb 2.734 -2.579 6.869", "Nb 0.017 5.741 6.901", "O 1.193 4.189 6.735", "O 1.528 6.909 7.104", "O 3.270 3.024 8.638", "O -0.662 5.689 8.617", "Li 2.560 0.903 9.070", "Li -0.021 9.152 9.179", "O 0.997 2.151 9.995", "O 1.571 4.899 9.995", "Nb 5.136 -4.801 10.642", "Nb 2.568 3.443 10.642", "O 3.486 1.540 10.948", "O 4.219 4.288 10.948", "O 5.790 0.608 12.402", "O 1.915 3.356 12.402", "Li 5.136 -1.503 12.756", "Li 2.568 6.742 12.756", "O 3.560 -0.229 13.752", "O 4.140 2.518 13.753", "Nb 7.702 -7.174 14.442", "Nb 5.133 1.070 14.447", "O 6.021 -0.840 14.729", "O 6.812 1.908 14.732", "O 8.319 -1.830 16.153", "O 4.514 0.917 16.156", "Li 8.001 -3.709 16.298", "Li 4.834 4.529 16.296", "H 3.044 5.182 5.596"]}}, "clean_slab_r2SCAN": {"slab_gap_eV": 2.9, "ionisation_energy_of_the_highest_filled_level_which_may_be_a_surface_state_eV": {"upper_face": 5.47, "lower_face": 6.48}, "largest_move_from_the_crystal's_sites_ang": 0.41}, "rigid_opening_with_guests_r2SCAN": {"columns": ["opening_ang", "energy_J_per_m2", "traction_GPa", "gap_eV", "largest_moment_muB"], "rows": ["0 | 0.0 | 0.0 | 0.0 | –", "0.25 | 0.203 | 13.6 | 0.0 | –", "0.45 | 0.504 | 16.5 | 0.0 | 0.19", "0.52 | 0.62 | 16.6 | 0.0 | 0.2", "0.65 | 0.833 | 16.2 | 0.0 | 0.2", "0.9 | 1.22 | 13.9 | 0.0 | –", "1.4 | 1.769 | 8.37 | 0.0 | –", "2.2 | 2.203 | 3.22 | 0.0 | –", "apart | 2.525 | – | 0.0 | 0.21"]}, "rigid_opening_clean_r2SCAN": {"columns": ["opening_ang", "energy_J_per_m2", "traction_GPa", "gap_eV"], "rows": ["0 | 0.0 | 0.01 | 4.0", "0.25 | 0.236 | 15.7 | 3.69", "0.45 | 0.59 | 18.6 | 3.36", "0.65 | 0.96 | 17.9 | 3.07", "0.9 | 1.373 | 15.0 | 2.77", "1.4 | 1.953 | 8.55 | 2.35", "2.2 | 2.377 | 3.0 | 2.06", "apart | 2.574 | – | 2.02"]}, "notes_on_the_results": {"doubts": ["From either of two starts, a single point for PBEsol's value kept under half the moments of the state that it repeats, so it may be another magnetic state's.", "The clean slab's relaxation reaches its held middle, whose bonds changed by up to 2.8% and whose forces reach 1.6 eV/Å. So a thicker slab may give a lower work."]}, "run_times": ["r²SCAN relaxation of the crystal, in VASP (10 atoms): 653 s on 32 vCPUs (AMD EPYC).", "a search of cuts and their faces on the learned potential PET-MAD (30 atoms): 746 s on 16 vCPUs (AMD EPYC).", "r²SCAN relaxation of a slab, in VASP, 16 runs (30 to 31 atoms): 558 to 9,101 s each on 16 vCPUs (AMD EPYC, Intel Xeon).", "r²SCAN relaxation of a slab, from a shake, in VASP, 3 runs (30 to 31 atoms): 2,261 to 2,291 s each on 16 vCPUs (AMD EPYC, Intel Xeon).", "a search of faces in a wider cell on the learned potential PET-MAD (30 atoms): 434 s on 16 vCPUs (AMD EPYC).", "a search of a guest's sites on the learned potential PET-MAD (30 atoms): 380 s on 16 vCPUs (AMD EPYC).", "r²SCAN single point of the closed cell, in VASP, 5 runs (30 to 31 atoms): 81 to 502 s each on 16 vCPUs (AMD EPYC, Intel Xeon).", "r²SCAN single point of a slab, in VASP, 7 runs (30 to 31 atoms): 315 to 2,158 s each on 16 vCPUs (AMD EPYC, Intel Xeon).", "r²SCAN single point of a partly opened cut, in VASP, 13 runs (30 to 31 atoms): 266 to 2,644 s each on 16 vCPUs (AMD EPYC, Intel Xeon).", "PBEsol relaxation of the crystal, in VASP (10 atoms): 86 s on 32 vCPUs (AMD EPYC).", "PBEsol single point of the closed cell, in VASP, 2 runs (30 to 31 atoms): 184 to 339 s each on 16 vCPUs (AMD EPYC).", "PBEsol single point of a slab, in VASP, 5 runs (30 to 31 atoms): 313 to 1,414 s each on 16 vCPUs (AMD EPYC).", "PBEsol single point of a partly opened cut, in VASP, 3 runs (30 to 31 atoms): 245 to 1,173 s each on 16 vCPUs (AMD EPYC).", "r²SCAN+rVV10 single point of the closed cell, in VASP, 2 runs (30 to 31 atoms): 302 to 483 s each on 16 vCPUs (AMD EPYC).", "r²SCAN+rVV10 single point of a slab, in VASP, 5 runs (30 to 31 atoms): 505 to 2,749 s each on 16 vCPUs (AMD EPYC).", "r²SCAN+rVV10 single point of a partly opened cut, in VASP, 2 runs (30 to 31 atoms): 386 to 1,123 s each on 16 vCPUs (AMD EPYC, Intel Xeon).", "HSE06 single point of the closed cell, in VASP, 3 runs (30 to 31 atoms): 1,088 to 2,735 s each on 32 vCPUs (Intel Xeon).", "HSE06 single point of a slab, in VASP, 3 runs (30 to 31 atoms): 2,375 to 8,936 s each on 32 vCPUs (AMD EPYC).", "a search of a guest's sites under the faces on the learned potential PET-MAD (30 atoms): 54 s on 16 vCPUs (Intel Xeon).", "r²SCAN trial of moments, in VASP, 8 runs (31 atoms): 290 to 1,916 s each on 16 vCPUs (AMD EPYC, Intel Xeon).", "a search of a guest's sites in the crystal on the learned potential PET-MAD (30 atoms): 175 s on 16 vCPUs (Intel Xeon).", "r²SCAN relaxation of the crystal with its guest, in VASP, 4 runs (31 atoms): 1,523 to 2,454 s each on 16 vCPUs (AMD EPYC, Intel Xeon).", "r²SCAN relaxation of the crystal with its guest, from a shake, in VASP (31 atoms): 1,527 s on 16 vCPUs (AMD EPYC)."]}